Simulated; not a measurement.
{"subject": "Segregation of Ru to the Σ11 (113)[1-10] symmetric tilt boundary of Mo (bcc)", "series": ["Guests at the Σ11 (113)[1-10] symmetric tilt boundary of Mo (bcc), in which the guest changes", "Ru at the grain boundaries of Mo (bcc), in which the boundary changes", "Ru at the Σ11 (113)[1-10] symmetric tilt boundary of bcc metals, in which the host changes"], "method": "Plane-wave PAW r²SCAN, at a cutoff of 450 eV, with no spin–orbit coupling, zero-point energy or entropy. The periodic cell has 168 sites and one guest for every 0.99 nm² of the boundary, 10.0 Å from its images. Its size is fixed, and its second boundary, whose atoms are held, is 13.6 Å away. The learned potential PET-MAD proposed forms at the boundary from 31 starts. r²SCAN relaxed 7 of those forms, mostly the likeliest to be lowest. The perfect crystal, in a cell of 128 sites, was searched likewise. The starts had the guest both on sites and in holes, and an atom that it replaces goes to the perfect crystal. A guest beside a vacancy wasn't tried, and a large one may lie lower there. Relaxations ran to 0.015 eV/Å, looser than the program's default, on 4 k-points with a Gaussian smearing of 0.25 eV. Each energy is a single point on 22 k-points, at a smearing of 0.15 eV, with a search for lower electronic states, extrapolated to no smearing. In those the program solves a few k-points and interpolates to the rest, which isn't its default, and the search's trials take a coarser mesh. The other cells' meshes are about as dense. The other methods are such single points on r²SCAN's lowest structures, scaled to their own volume of Mo: PBEsol (360 eV, lengths × 0.9932) and RPBE (360 eV, lengths × 1.008). Neighbours are an element's atoms up to 1.25 times as far as its nearest. A segregation energy is a form's energy less that of the guest's lowest form in the perfect crystal, so a negative one means that the boundary binds it. Whether the guest would dissolve or precipitate isn't tested.", "known_errors": "In our tests on 14 cases in metals, twice the area moved the lowest segregation energy by 0.04 eV on average (6% of the mean size, and at most 0.20 eV), and the change in the work of separation by 0.05 eV on average (5% of the mean size, and at most 0.39 eV). Harder searches on other potentials found a form over 0.05 eV lower, in the bulk or at the boundary, in none of 40 random cases, and on the faces in 1 of 40.", "lab_check": "This sort missed its lab check, of segregation energies in metals. Differences between guests' enthalpies in one metal were off by 0.43 eV, or 139% of their measured size. The median of three of our higher-energy boundaries stood for a polycrystal. Ours is the lowest site's energy at 0 K, while a measurement is made hot, and averages over many sites.", "clean_boundary": {"method": "r²SCAN", "crystal": "bcc", "sigma": 11, "disorientation_deg": 50.48, "energy_J_m2": 2.032, "excess_volume_A": 0.28, "work_of_separation_J_m2": 4.6, "roomiest_hole_radius_A": 2.22, "roomiest_hole_radius_in_the_bulk_A": 1.76, "repeat_in_coincidence_cells": 1, "found_by": "A search of 5,109 trials on interatomic potentials, ranked by the learned PET-MAD, varied the grains' slide, the boundary's number of atoms and its repeat, at the crystal's composition. r²SCAN relaxed the lowest candidates, and this is the lowest of those that ended soundly, or the simplest that ties with it."}, "in_the_perfect_crystal": [{"form": "in place of Mo", "r²SCAN": {"site_without_the_guest": {"neighbours": "14 Mo at a mean 2.91 Å", "Voronoi_volume_A3": 15.6}, "guest_to_neighbours_A": {"Mo": [2.74, 2.74, 2.74, 2.74, 2.74, 2.74, 2.74, 2.74, 3.12, 3.12, 3.12, 3.12, 3.12, 3.12]}, "guest_Voronoi_volume_A3": 15.7, "largest_move_of_the_host_A": 0.03, "guest_Bader_charge_e": -0.86}}], "at_the_boundary": [{"form": "in place of Mo, 0.2 Å from the plane (the tightest site)", "such_places_per_nm2": 3.04, "r²SCAN": {"site_without_the_guest": {"neighbours": "11 Mo at a mean 2.77 Å", "Voronoi_volume_A3": 15.1}, "guest_to_neighbours_A": {"Mo": [2.45, 2.52, 2.66, 2.66, 2.66, 2.66, 2.71, 2.91, 2.92, 2.99, 2.99]}, "guest_Voronoi_volume_A3": 14.6, "largest_move_of_the_host_A": 0.11, "guest_Bader_charge_e": -1.0, "segregation_energy_eV": -1.11}}, {"form": "in place of Mo, 1.1 Å from the plane", "such_places_per_nm2": 3.04, "r²SCAN": {"site_without_the_guest": {"neighbours": "11 Mo at a mean 2.83 Å", "Voronoi_volume_A3": 15.8}, "guest_to_neighbours_A": {"Mo": [2.55, 2.56, 2.67, 2.67, 2.7, 2.7, 2.73, 2.96, 3.13, 3.16, 3.16]}, "guest_Voronoi_volume_A3": 15.6, "largest_move_of_the_host_A": 0.09, "guest_Bader_charge_e": -0.86, "segregation_energy_eV": -0.82}}, {"form": "in place of Mo, 1.5 Å from the plane", "such_places_per_nm2": 3.04, "r²SCAN": {"site_without_the_guest": {"neighbours": "11 Mo at a mean 2.80 Å", "Voronoi_volume_A3": 15.4}, "guest_to_neighbours_A": {"Mo": [2.56, 2.56, 2.67, 2.67, 2.69, 2.69, 2.72, 2.95, 3.05, 3.14, 3.15]}, "guest_Voronoi_volume_A3": 15.4, "largest_move_of_the_host_A": 0.34, "guest_Bader_charge_e": -0.87, "segregation_energy_eV": -0.81}}, {"form": "in place of Mo, 2.0 Å from the plane", "such_places_per_nm2": 3.04, "r²SCAN": {"site_without_the_guest": {"neighbours": "8 Mo at a mean 2.75 Å", "Voronoi_volume_A3": 16.6}, "guest_to_neighbours_A": {"Mo": [2.43, 2.58, 2.66, 2.68, 2.68, 2.87, 2.99, 2.99]}, "guest_Voronoi_volume_A3": 16.4, "largest_move_of_the_host_A": 0.09, "guest_Bader_charge_e": -0.86, "segregation_energy_eV": -0.76}}, {"form": "in place of Mo, 2.3 Å from the plane", "such_places_per_nm2": 3.04, "r²SCAN": {"site_without_the_guest": {"neighbours": "11 Mo at a mean 2.85 Å", "Voronoi_volume_A3": 16.0}, "guest_to_neighbours_A": {"Mo": [2.44, 2.6, 2.65, 2.67, 2.67, 2.86, 3.0, 3.0]}, "guest_Voronoi_volume_A3": 16.4, "largest_move_of_the_host_A": 0.52, "guest_Bader_charge_e": -0.85, "segregation_energy_eV": -0.71}}, {"form": "in place of Mo, 0.4 Å from the plane (the roomiest site)", "such_places_per_nm2": 3.04, "r²SCAN": {"site_without_the_guest": {"neighbours": "10 Mo at a mean 3.01 Å", "Voronoi_volume_A3": 19.8}, "guest_to_neighbours_A": {"Mo": [2.68, 2.9, 2.9, 2.93, 3.0, 3.12, 3.12, 3.13, 3.16, 3.21, 3.21, 3.29, 3.29, 3.29, 3.3]}, "guest_Voronoi_volume_A3": 19.6, "largest_move_of_the_host_A": 0.07, "guest_Bader_charge_e": -0.52, "segregation_energy_eV": -0.33}}], "lowest_form": {"segregation_energy_eV": {"r²SCAN": -1.11, "PBEsol": -1.01, "RPBE": -1.0}, "agreement": "The methods agree on the sign. In r²SCAN, PBEsol and RPBE the boundary binds the guest. They span 0.11 eV, or 10% of the largest."}, "cohesion": {"method": "The cell is parted at the weakest cut that was found for the clean boundary (others may be as weak) by 13 Å of vacuum, with a dipole correction, and relaxed. The change in the work of separation is the guest's energy on the faces less that in its lowest form at the boundary (Rice and Wang's measure), so a positive one strengthens it and a negative one embrittles it. This is ideal brittle parting, with no plasticity, and it matters only as far as the guest gathers there. r²SCAN relaxed 3 of the potential's forms on the faces. Some places that would also draw an added Mo atom out of the perfect crystal aren't counted for an added guest.", "lab_check": "This sort passed its lab check, of the sign of a guest's effect on cohesion in metals. Most of those measurements are loose, and the size of the change is unchecked.", "with_the_guest_in_its_lowest_form_on_or_just_under_either_face": {"form": "in place of Mo, in the outermost plane of a face", "r²SCAN": {"site_without_the_guest": {"neighbours": "5 Mo at a mean 2.65 Å"}, "guest_to_neighbours_A": {"Mo": [2.5, 2.56, 2.56, 2.62, 2.84]}, "largest_move_of_the_host_A": 0.11, "guest_Bader_charge_e": -0.81, "change_in_work_function_eV": 0.09, "segregation_energy_eV": -1.0}, "change_in_work_of_separation_eV_per_guest": {"r²SCAN": 0.11, "PBEsol": 0.1, "RPBE": 0.03}, "at_this_coverage": {"r²SCAN": {"J_m2": 0.02, "percent_of_the_clean_work": 0.4}}, "agreement": "In r²SCAN and PBEsol it raises the work of separation of the boundary. In RPBE the value is within 0.05 eV of zero. They span 0.08 eV, or 73% of the largest."}, "with_the_guest_left_where_that_cut_finds_it": "the same form"}, "structure": {"about": "The lowest form at the boundary, relaxed in r²SCAN, in Å, from the guest outwards. The boundary is normal to z.", "cell": [[6.684, 7.389, 0.0], [-6.684, 7.389, 0.0], [0.0, 0.0, 27.151]], "atoms": "Ru 0.00 0.00 0.00; Mo 0.00 -1.34 -2.05; Mo 0.00 -1.45 2.06; Mo 2.23 0.73 -1.24; Mo -2.23 0.73 -1.24; Mo -2.23 0.63 1.31; Mo 2.23 0.63 1.31; Mo 0.00 2.71 0.06; Mo 0.00 1.46 -2.51; Mo 0.00 1.34 2.60; Mo 2.17 -2.03 0.34; Mo -2.17 -2.03 0.34; Mo 2.22 -0.62 -3.44; Mo -2.22 -0.62 -3.44; Mo 0.00 -3.92 -1.39; Mo 2.22 -0.74 3.50; Mo -2.22 -0.74 3.50; Mo 2.23 3.34 1.52; Mo -2.23 3.34 1.52; Mo 0.00 -4.04 1.53; Mo 2.23 3.46 -1.39; Mo -2.24 3.47 -1.38; Mo -4.45 -0.08 0.01; Mo 4.45 -0.08 0.01; Mo 0.00 0.09 -4.85; Mo 2.23 -3.28 -2.82; Mo -2.23 -3.28 -2.82; Mo 0.00 -0.04 4.91; Mo 0.00 3.98 2.95; Mo 2.23 2.14 -3.90; Mo -2.23 2.14 -3.90; Mo 0.00 4.10 -2.82; Mo 2.23 2.00 4.00; Mo -2.23 2.00 4.00; Mo 2.22 -3.40 2.94; Mo -2.22 -3.40 2.94; Mo 0.00 -2.62 -4.35; Mo 4.46 -1.35 -2.12; Mo -4.46 -1.35 -2.12; Mo 4.45 -1.46 2.13; Mo -4.45 -1.46 2.13; Mo 2.22 -4.70 0.07; Mo -2.22 -4.70 0.07; Mo 0.00 -2.74 4.43; Mo 4.47 1.47 -2.53; Mo -4.47 1.47 -2.53; Mo 4.46 1.34 2.62; Mo -4.47 1.34 2.62; Mo 0.00 5.34 0.32; Mo 0.00 2.77 -5.32; Mo 0.00 2.65 5.40; Mo 2.22 -1.95 -5.77; Mo -2.23 -1.95 -5.77; Mo 0.00 -5.25 -3.91; Mo 2.22 -2.07 5.85; Mo 4.45 0.10 -4.86; Mo -2.23 -2.07 5.85; Mo -4.46 0.10 -4.87; Mo 4.45 -0.04 4.93; Mo -4.46 -0.04 4.93; Mo 2.22 0.74 -6.26; Mo -2.23 0.74 -6.26; Mo 0.00 -5.39 4.01; Mo 2.22 0.62 6.34; Mo -2.23 0.62 6.34; Mo 0.00 -6.67 -1.26; Mo 2.23 4.65 4.43; Mo -2.23 4.65 4.43; Mo 2.23 4.77 -4.35; Mo -2.23 4.77 -4.35; Mo 0.00 -6.76 1.32; Mo 0.00 -1.27 -7.23; Mo 2.23 -4.62 -5.32; Mo -2.23 -4.62 -5.32; Mo 0.00 -1.39 7.30; Mo 0.00 6.65 3.52; Mo 2.23 -4.74 5.41; Mo -2.23 -4.74 5.41; Mo 0.00 6.77 -3.46; Mo 0.00 -3.96 -6.73; Mo 0.00 1.42 -7.71; Mo 2.23 3.43 -6.74; Mo -2.23 3.43 -6.74; Mo 0.00 1.31 7.79; Mo 0.00 5.31 5.85; Mo 2.22 3.31 6.83; Mo -2.23 3.31 6.83; Mo 0.00 5.43 -5.78; Mo 0.00 -4.08 6.82; Mo 4.45 -1.27 -7.23; Mo -4.46 -1.27 -7.23; Mo 4.45 -1.39 7.30; Mo -4.46 -1.39 7.30; Mo 2.22 -0.62 -8.64; Mo -2.23 -0.62 -8.64; Mo 2.22 -0.74 8.70; Mo -2.23 -0.74 8.70; Mo 4.45 1.42 -7.71; Mo -4.46 1.42 -7.71; Mo 4.45 1.31 7.79; Mo -4.46 1.31 7.79; Mo 2.22 -3.30 -8.16; Mo -2.23 -3.30 -8.16; Mo 0.00 4.09 -8.16; Mo 0.00 -6.64 -6.27; Mo 0.00 3.97 8.25; Mo 2.22 -3.41 8.25; Mo -2.23 -3.41 8.25; Mo 0.00 -6.77 6.35; Mo 2.22 2.09 -9.14; Mo -2.23 2.09 -9.14; Mo 2.22 1.98 9.22; Mo -2.23 1.98 9.22; Mo -0.01 -2.66 -9.56; Mo 0.00 -2.78 9.66; Mo 0.00 0.08 -10.06; Mo 0.00 -0.03 10.11; Mo 0.00 -5.30 -9.14; Mo 0.00 -5.41 9.22; Mo 2.22 4.73 -9.56; Mo -2.23 4.73 -9.56; Mo 2.22 4.61 9.66; Mo -2.23 4.61 9.66; Mo 0.00 6.65 8.71; Mo -0.01 2.75 -10.62; Mo 0.00 6.77 -8.64; Mo 4.45 0.08 -10.06; Mo -4.46 0.08 -10.06; Mo 4.45 -0.03 10.11; Mo -4.46 -0.03 10.11; Mo 0.00 2.64 10.75; Mo 2.22 -2.00 -10.96; Mo -2.23 -2.00 -10.96; Mo 2.22 -2.10 11.05; Mo -2.23 -2.10 11.05; Mo 2.22 0.80 -11.43; Mo -2.23 0.80 -11.43; Mo 2.22 0.71 11.46; Mo -2.23 0.71 11.46; Mo 2.22 -4.64 -10.63; Mo -2.23 -4.64 -10.63; Mo 2.22 -4.75 10.75; Mo -2.23 -4.75 10.75; Mo -0.01 5.39 -10.96; Mo 0.00 5.29 11.05; Mo 0.00 -1.30 -12.25; Mo 0.00 -1.36 12.32; Mo 0.00 -4.01 -12.05; Mo 2.22 3.38 -12.05; Mo -2.23 3.38 -12.05; Mo 2.22 3.29 12.18; Mo -2.23 3.29 12.18; Mo 0.00 -4.10 12.18; Mo 4.45 -1.29 -12.25; Mo -4.46 -1.30 -12.25; Mo 4.45 -1.36 12.32; Mo -4.46 -1.36 12.32; Mo 0.00 -6.59 -11.43; Mo 0.00 -6.68 11.46; Mo 0.00 1.42 -13.31; Mo 2.22 -0.55 -13.56; Mo -2.23 -0.55 -13.56; Mo 2.22 -3.33 -13.51; Mo -2.23 -3.33 -13.51; Mo 4.45 1.42 -13.31; Mo -4.46 1.42 -13.31; Mo 0.00 4.06 -13.51; Mo 0.00 6.84 -13.56"}, "run_times": ["relaxations with the learned potential PET-MAD, which propose the guest's sites, 3 runs (128 to 168 atoms): 104 to 177 s each on 16 vCPUs (AMD EPYC).", "r²SCAN relaxation, 4 runs (128 to 129 atoms): 177 to 590 s each on 8 vCPUs (AMD EPYC).", "r²SCAN single point, with a search for lower electronic states, in the DFT code, 8 runs (128 to 168 atoms): 340 to 1,924 s each on 16 vCPUs (AMD EPYC, Intel Xeon, Intel Xeon 6975P-C).", "r²SCAN single point, with a search for lower electronic states, in the DFT code, 2 runs (128 to 168 atoms): 47 to 97 s each on one H200.", "PBEsol stresses of the perfect crystal, for its lattice, in the DFT code (1 atoms): 5 s on 16 vCPUs (AMD EPYC).", "PBEsol single point, with a search for lower electronic states, in the DFT code, 2 runs (128 atoms): 25 to 27 s each on one H200.", "RPBE stresses of the perfect crystal, for its lattice, in the DFT code (1 atoms): 4 s on 16 vCPUs (AMD EPYC).", "RPBE single point, with a search for lower electronic states, in the DFT code, 2 runs (128 atoms): 15 to 18 s each on one H200.", "r²SCAN relaxation, 14 runs (168 to 169 atoms): 324 to 1,250 s each on 16 vCPUs (AMD EPYC, AMD EPYC 9755, Intel Xeon, Intel Xeon 6975P-C).", "PBEsol single point, with a search for lower electronic states, in the DFT code (168 atoms): 987 s on 16 vCPUs (AMD EPYC 9755).", "PBEsol single point, with a search for lower electronic states, in the DFT code, 3 runs (168 atoms): 30 to 51 s each on one H100.", "RPBE single point, with a search for lower electronic states, in the DFT code (168 atoms): 1,182 s on 16 vCPUs (AMD EPYC 9755).", "RPBE single point, with a search for lower electronic states, in the DFT code, 3 runs (168 atoms): 26 to 58 s each on one H100.", "r²SCAN relaxation (168 atoms): 22 s on one H200.", "r²SCAN relaxation (168 atoms): 26 s on one H100.", "r²SCAN single point, with a search for lower electronic states, in the DFT code, in which at least one calculation stopped for want of memory, 2 runs: 161 to 180 s each on 16 vCPUs (AMD EPYC).", "r²SCAN single point, with a search for lower electronic states, in the DFT code, 2 runs (168 atoms): 108 to 113 s each on one H100."]}